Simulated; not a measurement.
{"series": "The size of As on a site of Si in crystals with a gap, at the charge +1", "what_changes": "the host", "about": "These values are gathered from the members' own records, and the series may have further members that aren't given here. A pair of members is compared in the methods that have both. The methods disagree on it if two put it in opposite orders, each by more than any stated margin, and it's otherwise too close to tell if one is within that margin. Signs are counted likewise. A percentage is null where the mean size is within the margin. Agreement between methods doesn't show that they're right.", "quantities": [{"quantity": "the relaxation volume with the Fermi level tied to the conduction band's edge, in Å³", "methods_and_checks": ["Plane-wave PAW DFT, from supercells' stresses, with each method on its own lattice. Against measurements, and as a share of their mean size, HSE06 missed the volumes of 12 dopants in Si, Ge, GaAs and diamond by 20% on average, the pressure shifts of 16 levels in Si, Ge, GaAs and InP by 19%, and the traceless dipoles of 6 defects in Si and diamond by 26%, with every clear sign right. Most of those levels' shifts are largely the band's own. No other host was checked, and so no oxide or nitride."], "members": [{"member": "4H-SiC", "HSE06": 2.2, "DD-r²SCAN": 2.3, "r²SCAN": 2.5}, {"member": "silicon", "HSE06": -0.5, "DD-r²SCAN": -0.5, "r²SCAN": -0.4}, {"member": "α-quartz", "note": "This volume may depend on the supercell."}, {"member": "β-Si3N4", "HSE06": 4.6, "DD-r²SCAN": 4.6, "r²SCAN": 4.9}]}]}